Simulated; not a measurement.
{"property": "how strain changes a point defect's energies", "host": "zinc-blende GaAs", "formula": "GaAs", "defect": "Se on a site of As paired with Si on a site of As", "symbol": "Se_As–Si_As", "method": "Plane-wave PAW DFT, in a supercell of 256 sites with one k-point away from Γ, Gaussian smearing of 0.01 eV and no symmetry, at 0 K and without vibrations, dispersion or spin–orbit coupling. Each charge starts from its own lowest site, structure and spin, which a search of many sites, rebonded shapes and random moves had found in r²SCAN and HSE06, without strain and with an older build. HSE06 relaxed the atoms to 0.005 eV/Å without strain, and to 0.01 at each strain of the series. DD-r²SCAN and r²SCAN each moved the atoms again, without strain. Each method has its own lattice and elastic constants, and its cutoff's middle is 390 eV in HSE06, 450 eV in DD-r²SCAN and 450 eV in r²SCAN. DD-r²SCAN is a dielectric-dependent global hybrid on r²SCAN, whose 8.6% of exact exchange is the inverse of r²SCAN's optical permittivity. G₀W₀ gives only the slope of the host's gap, on r²SCAN's orbitals and lattice and among 6×6×6 k-points, and warned that its gap or screening isn't converged. Each relaxed cell was searched for lower electronic states. A strained one starts from the unstrained structure and magnetic order, so another form may come lower under strain. Dipoles come from the stress less the perfect supercell's, averaged over the defect's own symmetry.", "known_error": "Against measurements, and as a share of their mean size, HSE06 missed the volumes of 12 dopants in Si, Ge, GaAs and diamond by 20% on average, the pressure shifts of 16 levels in Si, Ge, GaAs and InP by 19%, and the traceless dipoles of 6 defects in Si and diamond by 26%, with every clear sign right. Most of those levels' shifts are largely the band's own. No other host was checked, and so no oxide or nitride.", "definitions": "Strain and stress are positive in tension. The conventional cell's a lies along x and its b in the plane of x and y, and tensors are listed as xx, yy, zz, yz, xz and xy. The elastic dipole is minus the formation energy's slope in the strain, with the atoms' chemical potentials fixed. The relaxation volume is that energy's slope in the pressure, where 1 Å³ is 6.24 meV/GPa. It's the crystal's change of volume at a fixed number of sites. An atom's listed neighbours are only its nearest, and may leave out bonds that are over about a tenth longer. Under biaxial strain the crystal is a film on the named plane with a free face, and under uniaxial stress a bar along the named direction with free sides, both by linear elasticity. Slopes are for the printed orientation under each equivalent plane or direction. The series takes at each sign the one that lowers the energy most, as if the defect could turn.", "notes": [], "host_crystal": {"space_group": "F-43m", "a_b_c_Å": {"HSE06": [5.684, 5.684, 5.684], "DD-r²SCAN": [5.658, 5.658, 5.658], "r²SCAN": [5.668, 5.668, 5.668]}, "volume_per_atom_Å3": {"HSE06": 22.95, "DD-r²SCAN": 22.64, "r²SCAN": 22.76}, "bulk_modulus_GPa": {"HSE06": 72, "DD-r²SCAN": 75, "r²SCAN": 72}, "elastic_constants_in_HSE06_GPa": {"C11": 117, "C12": 50, "C44": 60}, "band_gap_eV": {"HSE06": 1.28, "DD-r²SCAN": 1.4, "r²SCAN": 0.96}, "gap_under_pressure_meV_per_GPa": {"HSE06": 117.0, "DD-r²SCAN": 113.9, "r²SCAN": 110.7, "G₀W₀": 123.9}}, "states": [{"charge": 0, "net_spin_μB": 0, "structure_in_HSE06": {"point_group_within_0.04_Å": "m", "in_words": "One Si has 4 Ga at 2.37 to 2.39 Å, and lies on a site of As, which in the perfect crystal has 4 neighbours at a mean 2.46 Å. One Se has 4 Ga at 2.54 to 2.61 Å, and lies on a site of As, which in the perfect crystal has 4 neighbours at a mean 2.46 Å.", "nearest_atoms_Å": ["Si -1.43 -1.43 -0.01", "Se 1.43 1.43 0.01", "Ga -0.04 -2.82 -1.36", "Ga -2.82 -0.04 -1.36", "Ga -0.11 -0.11 1.46", "Ga -2.80 -2.80 1.39", "Ga 2.90 2.90 1.48", "Ga 2.89 -0.06 -1.48", "Ga -0.06 2.89 -1.48"]}, "Bader_charges_and_volumes_in_HSE06": "Si -0.26 e and 24.1 Å³; Se -0.85 e and 31.3 Å³; the perfect host's As -0.82 e and 29.4 Å³; the perfect host's Ga +0.82 e and 16.5 Å³", "elastic_dipole_eV": {"HSE06": [0.9, 0.9, 1.2, -0.1, -0.1, 0.0], "DD-r²SCAN": [1.0, 1.0, 1.2, -0.1, -0.1, 0.0], "r²SCAN": [0.9, 0.9, 1.1, -0.1, -0.1, 0.0]}, "relaxation_volume_Å3": {"HSE06": 2.3, "DD-r²SCAN": 2.3, "r²SCAN": 2.2}, "slopes_of_the_formation_energy": {"meV_per_%_of_biaxial_strain": {"(0 0 1)": {"HSE06": -9, "DD-r²SCAN": -9, "r²SCAN": -9}, "(0 1 0), (1 0 0)": {"HSE06": -13, "DD-r²SCAN": -14, "r²SCAN": -13}}, "meV_per_%_of_strain_under_uniaxial_stress": {"[1 1 0], [1 -1 0]": {"HSE06": -4, "DD-r²SCAN": -5, "r²SCAN": -4}, "[1 0 -1], [0 1 -1]": {"HSE06": -7, "DD-r²SCAN": -7, "r²SCAN": -7}, "[0 1 1], [1 0 1]": {"HSE06": -6, "DD-r²SCAN": -6, "r²SCAN": -6}}}}], "agreement_of_the_methods": "Each of the defect's volumes and slopes has 3 methods. Of the 3 that aren't close to zero, they agree on every sign, and their range is a median 6% of the largest size.", "series_in_HSE06": {"hydrostatic_pressure": {"volume_change_%": [-1.5, 0.0, 1.5], "pressure_GPa": [1.12, 0.0, -1.04], "band_gap_eV": [1.413, 1.285, 1.158], "charge_0": {"change_in_formation_energy_meV": [15, 0, -16], "mean_distance_from_Si_to_its_4_nearest_Ga_Å": [2.37, 2.381, 2.392], "mean_distance_from_Se_to_its_4_nearest_Ga_Å": [2.555, 2.57, 2.585]}}, "biaxial_strain_on_(0 0 1)_unless_another_is_named": {"strain_%": [-2.0, -1.0, 0.0, 1.0, 2.0], "stress_GPa": [-2.67, -1.29, 0.0, 1.2, 2.32], "volume_change_per_unit_strain": 1.15, "band_gap_eV": [1.392, 1.342, 1.285, 1.114, 0.947], "charge_0": {"plane": ["(0 0 1)", "(0 0 1)", null, "(0 1 0)", "(0 1 0)"], "change_in_formation_energy_meV": [13, 8, 0, -14, -31], "mean_distance_from_Si_to_its_4_nearest_Ga_Å": [2.365, 2.373, 2.381, 2.39, 2.399], "mean_distance_from_Se_to_its_4_nearest_Ga_Å": [2.547, 2.559, 2.57, 2.582, 2.594]}}, "uniaxial_stress_along_[1 1 0]_unless_another_is_named": {"strain_%": [-1.0, 0.0, 1.0], "stress_GPa": [-1.25, 0.0, 1.19], "volume_change_per_unit_strain": 0.56, "band_gap_eV": [1.27, 1.285, 1.2], "charge_0": {"direction": ["[1 1 0]", null, "[1 0 -1]"], "change_in_formation_energy_meV": [4, 0, -8], "mean_distance_from_Si_to_its_4_nearest_Ga_Å": [2.377, 2.381, 2.385], "mean_distance_from_Se_to_its_4_nearest_Ga_Å": [2.564, 2.57, 2.576]}}}, "run_times": ["HSE06 relaxation and search for lower states of the perfect supercell, in the DFT code (256 atoms): 90 s on one H200.", "HSE06 relaxation and search for lower states, in the DFT code (256 atoms): 107 s on one H100.", "HSE06 relaxations and searches for lower states under strain of the perfect supercell, in the DFT code, 5 runs (256 atoms): 169 to 315 s each on one H200.", "HSE06 relaxations and searches for lower states under strain, in the DFT code (256 atoms): 776 s on one H100.", "DD-r²SCAN relaxation and search for lower states of the perfect supercell, in the DFT code (256 atoms): 122 s on one H200.", "DD-r²SCAN relaxation and search for lower states, in the DFT code (256 atoms): 183 s on one H100.", "r²SCAN relaxation and search for lower states of the perfect supercell, in the DFT code (256 atoms): 281 s on 32 vCPUs (AMD EPYC).", "r²SCAN relaxation and search for lower states, in the DFT code (256 atoms): 624 s on 32 vCPUs (Intel Xeon 6975P-C)."]}